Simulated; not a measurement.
{"formula": "ZrVAt6", "space_group": "P-31m", "property": "effective masses", "method": {"name": "r²SCAN+rVV10 without spin–orbit coupling or phonons, as the bare bands' conductivity masses, averaged over each edge's carriers at 300 K", "program": "The DFT code and BoltzTraP2 26.3.1"}, "notes": ["A carrier's mass is the harmonic mean over directions.", "The distance to the next band is the least at one k-point, among the states within 0.1 eV of the edge.", "Spin–orbit coupling splits a degenerate valence top, and can make the holes' density-of-states mass lighter.", "The moments are held in their order, which a real crystal may have lost at 300 K. Another order, even of nearly the same energy, can halve or double a heavy mass.", "The remaining notes are on the crystal's structure and ground state.", "Nearly all the compounds of At from which the hull is built are copies of like elements' compounds, so a missing competing phase is likelier than usual.", "Spin–orbit coupling, left out unless a result names it, is strong in At. In our r²SCAN tests it raised four astatides' formation energies by 0.2 eV per At atom, lowered KAtF₄'s by as much, and narrowed the astatides' gaps by up to 0.9 eV.", "The ground state's band edges weren't searched for again with spin–orbit coupling, so its gap with that may be too wide. The ground state's two gaps alone don't show whether spin–orbit coupling has inverted the bands.", "Without a U, the gap in r²SCAN+rVV10 of a compound with moments on an open d shell can be several times too narrow.", "With spin–orbit coupling a gap in r²SCAN+rVV10 is usually too narrow, unless the bands are inverted, so it needn't be nearer the real one than the gap without.", "r²SCAN+rVV10 can choose the wrong magnetic order, or give one to a crystal that really has none."], "caution": "Some of these results are doubtful; see the notes after them.", "structure": {"cell": {"a": 7.364, "c": 6.828}, "sites": [["Zr", "1a", 0, 0, 0], ["V", "1b", 0, 0, 0.5], ["At", "6k", 0.325, 0, 0.2548]], "relaxed_in": "r²SCAN+rVV10", "starting_structure": "a guess, made by putting other elements into another crystal's structure, with its cell estimated from like compounds, by learned potentials and a fit to DFT's volumes"}, "values": {"electron_mass_mₑ": 1.6, "electron_masses_by_direction_mₑ": {"in the ab plane": 3.1, "along c": 0.78}, "electron_density_of_states_mass_mₑ": 1.5, "effective_density_of_conduction_states_at_300_K_per_cm3": 4.8e+19, "distance_to_the_next_conduction_band_of_its_spin_eV": 0.2, "hole_mass_mₑ": 8.8, "hole_masses_by_direction_mₑ": {"in the ab plane": 8.9, "along c": 8.5}, "hole_density_of_states_mass_mₑ": 13, "effective_density_of_valence_states_at_300_K_per_cm3": 1.1e+21, "distance_to_the_next_valence_band_of_its_spin_eV": 0.0}, "ground_state": {"method": "r²SCAN+rVV10", "program": "dft", "energy_above_hull_meV_per_atom": 0, "magnetic_order": "antiferromagnetic"}, "notes_on_the_results": {"notes": ["Spin–orbit coupling, which is left out, takes much of r²SCAN+rVV10's gap, so the real masses may be far from these, and even several times lighter.", "Two bands of one spin meet at the valence top, to within 5 meV.", "The magnetic cell is twice as large as the crystal's primitive cell. That folds the bands, so the next band can be the same one, brought from another wavevector."], "on_the_method": {"known_error": "We have no test on magnets or on bands as narrow as its holes', whose masses depend strongly on the functional, and whose real carriers often hop as small polarons."}}, "run_times": {"this_property": ["r²SCAN+rVV10 single point with band energies, 6 runs (16 atoms, 75 k-points, spin-polarised): from 27 s (bands at 26 k-points) to 5.5 min (bands at 320 k-points) on 16 vCPUs, summing to 13 min.", "BoltzTraP2, band interpolation and Boltzmann transport (16 atoms, 24 bands, 377 irreducible k-points): 16 s on 4 vCPUs (AMD EPYC).", "Together these used 3.4 vCPU-hours."]}}